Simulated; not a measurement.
{"series": "Adsorption of HCl on hydroxylated Al₂O₃", "what_changes": "its form and face", "about": "These values are gathered from the members' own records, and the series may have further members that aren't given here. A pair of members is compared in the methods that have both. The methods disagree on it if two put it in opposite orders, each by more than any stated margin, and it's otherwise too close to tell if one is within that margin. Signs are counted likewise. A percentage is null where the mean size is within the margin. Agreement between methods doesn't show that they're right.", "quantities": [{"quantity": "adsorption energy, in eV", "methods_and_checks": ["Plane-wave PAW DFT, with one adsorbate in a periodic slab's cell. A learned potential proposed the poses, r²SCAN+rVV10 relaxed the best, and the other functionals took its lowest structure, which they relaxed again on metals and left as it was elsewhere, so another form may be lower in them. Each value is for the lowest structure found in which the adsorbate stays whole, counted from the clean slab and the free adsorbate, and is negative for binding. A member that reacted in every start, or in effect in its lowest structure, is missing. Reactions weren't searched for and no barrier was calculated, so a member with no remark on a lower product may be only metastable too. Members can also differ in their cell, as each one's coverage shows, and unlike surfaces in their slab's thickness and in how fully they're ended."], "members": [{"member": "hydroxylated α-Al₂O₃(0001), with 15.3 bridging OH per nm²", "note": "0.7 per nm²; hydrogen-bonded; the search also met a lower product of a reaction, at -1.04 eV in r²SCAN+rVV10; its class is unchecked against measurements", "r²SCAN+rVV10": -0.5, "rev-vdW-DF2": -0.45, "RPBE-D3": -0.46, "HSE06-D3": -0.51, "ωB97M-V": -0.38}, {"member": "amorphous Al₂O₃ with 7.2 OH per nm²", "note": "0.9 per nm²; hydrogen-bonded; counted from a metastable form of the clean slab; the search also met a lower product of a reaction, at -1.43 eV in r²SCAN+rVV10; its class is unchecked against measurements", "r²SCAN+rVV10": -0.53, "rev-vdW-DF2": -0.48, "RPBE-D3": -0.5, "HSE06-D3": -0.53, "ωB97M-V": -0.47}], "agreement": {"margin": 0.05, "all methods": {"on_each_member's_sign": {"agree": 2, "disagree": 0}, "on_each_pair's_order": {"agree": 0, "disagree": 0, "too_close_to_tell": 1}}, "rev-vdW-DF2 against r²SCAN+rVV10": {"on_each_member's_sign": {"agree": 2, "disagree": 0}, "on_each_pair's_order": {"agree": 0, "disagree": 0, "too_close_to_tell": 1}, "mean_difference": 0.05, "mean_absolute_difference_as_percent_of_the_mean_size": 9.7, "mean_absolute_difference_in_changes_between_members_as_percent_of_their_mean_size": null}, "RPBE-D3 against r²SCAN+rVV10": {"on_each_member's_sign": {"agree": 2, "disagree": 0}, "on_each_pair's_order": {"agree": 0, "disagree": 0, "too_close_to_tell": 1}, "mean_difference": 0.035, "mean_absolute_difference_as_percent_of_the_mean_size": 6.8, "mean_absolute_difference_in_changes_between_members_as_percent_of_their_mean_size": null}, "HSE06-D3 against r²SCAN+rVV10": {"on_each_member's_sign": {"agree": 2, "disagree": 0}, "on_each_pair's_order": {"agree": 0, "disagree": 0, "too_close_to_tell": 1}, "mean_difference": -0.005, "mean_absolute_difference_as_percent_of_the_mean_size": 1.0, "mean_absolute_difference_in_changes_between_members_as_percent_of_their_mean_size": null}, "ωB97M-V against r²SCAN+rVV10": {"on_each_member's_sign": {"agree": 2, "disagree": 0}, "on_each_pair's_order": {"agree": 0, "disagree": 0, "too_close_to_tell": 1}, "mean_difference": 0.09, "mean_absolute_difference_as_percent_of_the_mean_size": 17.5, "mean_absolute_difference_in_changes_between_members_as_percent_of_their_mean_size": null}}}]}